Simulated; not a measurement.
{"material": "P-43m Cu₃TaSe₄(100) on Fm-3m Cs₂TeBr₆(100)", "family": "junctions of semiconductors and insulators", "design": {"substrate": "Cs2TeBr6", "film": "Cu3TaSe4", "fit": 1}, "method": "One abrupt interface between two stoichiometric slabs in vacuum, at 0 K, with the film strained to the substrate. Indices are on the axes of each space group's standard setting. Each crystal was relaxed beforehand in r²SCAN+rVV10 in VASP. The learned potential PET-MAD ranked its faces and endings, and with D3 chose the arrangement, and but for magnetic metals and some other magnets set the film's thinning and inner displacements and each slab's far face, which DFT holds as they are. r²SCAN+rVV10 in our DFT code (PAW, 480 eV, dipole correction) relaxed up to 6 Å on each side of the interface, and the same atoms of each slab alone, for up to three pairs of endings. The values are those of the pair with the highest work of separation less the cost of its two cuts, which is the potential's less what the bare slabs gain in DFT. That pair's bare film is then compared, by its shape, with a table, made once beforehand, of the substrates that this library's calculations relaxed for the same cut of its face. Here the most like of them lies clearly above the lowest in a cell that tiles this one, of those with no more paired anions. So the film is also started from that lowest slab, strained to fit, and relaxed and run in the same way as the search's. It ends 0.22 J/m² lower, so the work of separation, the film's bare levels and the dipole are that film's. The field that carries the film's band edges to the interface in the joined cell is still fitted with the search's own film. Band edges are those of the unstrained bulk crystals in HSE06, plus any spin–orbit shift, lined up by the atoms' potentials in each slab's middle, and followed to the interface along any field there. The spin–orbit shifts of Cs₂TeBr₆ and Cu₃TaSe₄ are from r²SCAN in VASP.", "check_against_measurements": {"summary": "The valence offsets were compared with published measurements on 103 pairs, whatever face was measured, and the conduction offsets on 40, many of them derived from measured gaps. They were 0.91 and 0.93 eV off (root mean square). Half of the valence offsets were within 0.38 eV, but 19 missed by over 1 eV, and the worst by 3.9 eV. Sorted afterwards, those with a face that is said to be made neutral by a partly filled plane, or with a warning of a field, did no better than predicting no change, and those with a gap of over 6 eV were about 1.2 eV off. The work and the dipole are unchecked. About a fifth of the library was added after this comparison: most of its magnets, ordered alloys and semimetals, every crystal of over 24 atoms, and those with Pr, Nd or a noble gas.", "properties": {"valence offset": {"bar": "missed, with a mean error in a change of 0.92 eV, against a bar of 0.35 and 1.76 for predicting no change", "least_change_taken_as_resolved": "0.95 eV"}, "conduction offset": {"bar": "missed, with a mean error in a change of 0.70 eV, against a bar of 0.35 and 1.42 for predicting no change", "least_change_taken_as_resolved": "0.95 eV"}}}, "known_limit": "Our DFT code often warns that a k-mesh, which is shifted off Γ, lacks the crystal's symmetry. For 107 bulk crystals with that warning, the HSE06 gaps were within 0.1 eV of VASP's. Its effect on the slabs is untested.", "warnings": ["Nothing tests how far the two crystals would react in time, or whether this interface could be grown. Other faces, endings or oxygen contents can give very different values."], "caution": "Some of these results are doubtful; see the notes after them.", "substrate": {"formula": "Cs2TeBr6", "space_group": "Fm-3m", "lattice_lengths_A": [10.878, 10.878, 10.878], "face": "(100)", "cells_in_the_ending": 1, "outer_planes_before_relaxing": "CsBr, TeBr₄ at 2.7 Å (the cut goes through a plane of Cs₂Br₂, and leaves it partly filled, with CsBr)", "on_the_relaxed_bare_face": "each element's outermost atom lies at a depth of 0.0 Å for Br, 0.4 Å for Cs and 2.7 Å for Te", "hse06_gap_eV": 2.44, "r2scan_rvv10_gap_without_spin_orbit_coupling_eV": 2.11, "spin_orbit_coupling_included": true, "bare_ionisation_energy_eV": 5.44, "bare_electron_affinity_eV": 3.0}, "film": {"formula": "Cu3TaSe4", "space_group": "P-43m", "lattice_lengths_A": [5.619, 5.619, 5.619], "face": "(100)", "cells_in_the_ending": 2, "outer_planes_before_relaxing": "Cu, Se₄ at 1.4 Å, Cu₄Ta₂ at 2.8 Å", "on_the_relaxed_bare_face": "each element's outermost atom lies at a depth of 0.0 Å for Se, 1.4 Å for Cu and 1.5 Å for Ta", "note": "The lattice lengths are the unstrained crystal's, and the bare levels the strained film's.", "hse06_gap_eV": 2.39, "r2scan_rvv10_gap_without_spin_orbit_coupling_eV": 1.74, "spin_orbit_coupling_included": true, "bare_ionisation_energy_eV": 6.25, "bare_electron_affinity_eV": 3.86}, "fit": "2 cells of Cu₃TaSe₄(100) on 1 of Cs₂TeBr₆(100), with [01-1] along [011], in 59.2 Å² and 100 atoms; the film is strained by −3.2% and −3.2% in the plane and +1.9% along its normal", "values": {"valence_offset_eV": null, "conduction_offset_eV": null, "work_of_separation_J_per_m2": null, "shortest_distance_across_A": 2.32, "interface_dipole_eV": null, "alignment": null}, "standard_errors": {}, "definitions": {"valence_offset_eV": "The film's valence edge less the substrate's.", "conduction_offset_eV": "The film's conduction edge less the substrate's.", "work_of_separation_J_per_m2": "The energy to part the interface into two relaxed slabs, with the film still strained.", "shortest_distance_across_A": "The shortest distance between an atom of the substrate and one of the film.", "interface_dipole_eV": "How far joining raises the film's levels against the substrate's, from where a common vacuum level puts them."}, "search": ["Cs₂TeBr₆ ends, before relaxing and in one cell of its face, in CsBr, TeBr₄ at 2.7 Å (the cut goes through a plane of Cs₂Br₂, and leaves it partly filled, with CsBr)", "Cu₃TaSe₄(100) is made neutral by a partly filled outer plane, and ends, before relaxing and in 2 cells of its face, in Cu, Se₄ at 1.4 Å, Cu₄Ta₂ at 2.8 Å"], "other_endings": [], "bonding": "shortest distance across 2.32 Å (Cu–Br, the film's atom first); contacts within 1.17 times their covalent radii and 0.7 Å of both atoms' shortest: Cu–Br 1.7 per nm² at 2.32 Å, Se–Cs 6.8 per nm² at 3.87–4.01 Å", "structure": {"cell_A": [[7.692, 0.0, 0.0], [0.0, 7.692, 0.0], [0.0, 0.0, 60.48]], "symbols": "Cs Br Te Br Br Br Br Br Cs Cs Br Te Br Br Br Br Br Cs Cs Br Te Br Br Br Br Br Cs Cs Br Te Br Br Br Br Br Cs Cu Se Se Se Se Cu Cu Ta Cu Cu Ta Se Se Se Se Cu Cu Se Se Se Se Cu Cu Ta Cu Cu Ta Se Se Se Se Cu Cu Se Se Se Se Cu Cu Ta Cu Cu Ta Se Se Se Se Cu Cu Se Se Se Se Cu Cu Ta Cu Cu Ta Se Se Se Se Cu", "substrate_atoms": 36, "positions_from_the_learned_potential_A": [[3.85, 0.0, 7.79], [3.85, 3.85, 7.35], [3.85, 3.85, 10.1], [1.93, 5.76, 10.16], [5.76, 1.92, 10.15], [1.93, 1.93, 10.16], [5.77, 5.76, 10.15], [3.86, 3.85, 12.8], [0.01, 3.84, 12.86], [3.85, 7.69, 12.91], [0.0, 7.69, 12.89], [0.0, 0.0, 15.61], [5.77, 1.92, 15.61], [1.92, 5.77, 15.61], [5.77, 5.77, 15.61], [1.92, 1.92, 15.61], [0.0, 0.0, 18.32], [3.85, 0.0, 18.33], [0.0, 3.85, 18.33], [3.85, 3.85, 18.33], [3.85, 3.85, 21.05], [1.93, 5.77, 21.05], [5.77, 1.93, 21.05], [1.93, 1.93, 21.05], [5.77, 5.77, 21.05], [3.88, 3.84, 23.76], [7.67, 3.86, 23.74], [3.83, 7.69, 23.78], [7.58, 0.01, 23.78], [0.0, 0.0, 26.41], [5.82, 1.94, 26.6], [1.9, 5.76, 26.33], [5.79, 5.79, 26.58], [1.93, 1.92, 26.35], [0.42, 7.68, 29.23], [0.29, 3.84, 29.04], [2.05, 3.81, 53.13], [0.05, 3.84, 52.01], [4.06, 3.83, 52.0], [3.94, 7.68, 52.07], [0.16, 7.69, 52.07], [0.17, 1.87, 50.58], [0.17, 5.81, 50.58], [2.05, 3.84, 50.52], [3.93, 5.81, 50.58], [3.93, 1.87, 50.58], [5.9, 7.69, 50.66], [2.05, 5.82, 49.09], [2.05, 1.86, 49.1], [5.9, 1.95, 49.17], [5.9, 5.73, 49.17], [2.05, 3.83, 47.73], [5.9, 7.68, 47.73], [0.09, 3.84, 46.32], [4.02, 3.83, 46.32], [3.93, 7.69, 46.32], [0.17, 7.68, 46.32], [0.13, 1.91, 44.88], [0.13, 5.76, 44.86], [2.05, 3.84, 44.87], [3.98, 5.76, 44.88], [3.98, 1.92, 44.86], [5.9, 7.68, 44.87], [2.06, 5.8, 43.41], [2.05, 1.87, 43.41], [5.91, 1.96, 43.41], [5.9, 5.72, 43.41], [2.05, 3.83, 42.0], [5.9, 7.68, 42.0], [0.09, 3.84, 40.59], [4.02, 3.83, 40.59], [3.93, 7.69, 40.59], [0.17, 7.68, 40.59], [0.13, 1.91, 39.15], [0.13, 5.76, 39.14], [2.05, 3.84, 39.14], [3.98, 5.76, 39.15], [3.98, 1.92, 39.14], [5.9, 7.68, 39.14], [2.06, 5.8, 37.69], [2.05, 1.87, 37.69], [5.91, 1.96, 37.69], [5.9, 5.72, 37.69], [2.06, 3.84, 36.27], [5.87, 7.68, 36.3], [0.1, 3.83, 34.86], [4.02, 3.84, 34.86], [3.9, 7.68, 34.91], [0.17, 7.68, 34.93], [0.18, 1.87, 33.44], [0.17, 5.8, 33.45], [2.06, 3.84, 33.39], [3.96, 5.78, 33.43], [3.95, 1.89, 33.44], [5.89, 7.68, 33.48], [2.06, 5.79, 31.96], [2.06, 1.89, 31.96], [5.92, 1.97, 32.01], [5.92, 5.71, 32.0], [6.49, 0.0, 30.86]], "relaxed_positions_A": [[3.85, 0.0, 7.79], [3.85, 3.85, 7.35], [3.85, 3.85, 10.1], [1.93, 5.76, 10.16], [5.76, 1.92, 10.15], [1.93, 1.93, 10.16], [5.77, 5.76, 10.15], [3.86, 3.85, 12.8], [0.01, 3.84, 12.86], [3.85, 7.69, 12.91], [0.0, 7.69, 12.89], [0.0, 0.0, 15.61], [5.77, 1.92, 15.61], [1.92, 5.77, 15.61], [5.77, 5.77, 15.61], [1.92, 1.92, 15.61], [0.0, 0.0, 18.32], [3.85, 0.0, 18.33], [0.0, 3.85, 18.33], [3.85, 3.85, 18.33], [3.85, 3.85, 21.05], [1.93, 5.77, 21.05], [5.77, 1.93, 21.05], [1.93, 1.93, 21.05], [5.77, 5.77, 21.05], [3.87, 3.85, 23.76], [7.68, 3.85, 23.77], [3.85, 7.69, 23.81], [7.61, 0.0, 23.76], [0.02, 0.0, 26.42], [5.82, 1.93, 26.57], [1.93, 5.76, 26.35], [5.81, 5.77, 26.57], [1.94, 1.93, 26.36], [0.4, 7.69, 29.22], [0.29, 3.84, 29.12], [2.05, 3.81, 53.13], [0.04, 3.84, 52.0], [4.05, 3.84, 52.0], [3.94, 7.69, 52.07], [0.16, 7.69, 52.06], [0.17, 1.87, 50.58], [0.17, 5.81, 50.58], [2.05, 3.84, 50.51], [3.93, 5.81, 50.58], [3.93, 1.87, 50.58], [5.89, 7.69, 50.65], [2.05, 5.82, 49.09], [2.05, 1.86, 49.09], [5.9, 1.95, 49.16], [5.9, 5.73, 49.17], [2.05, 3.84, 47.73], [5.9, 7.68, 47.73], [0.08, 3.84, 46.32], [4.02, 3.83, 46.32], [3.93, 7.69, 46.32], [0.17, 7.68, 46.32], [0.13, 1.91, 44.87], [0.13, 5.76, 44.86], [2.05, 3.84, 44.86], [3.98, 5.76, 44.87], [3.98, 1.92, 44.86], [5.9, 7.68, 44.86], [2.06, 5.8, 43.41], [2.05, 1.87, 43.41], [5.9, 1.96, 43.41], [5.9, 5.72, 43.41], [2.05, 3.84, 42.0], [5.9, 7.68, 42.0], [0.08, 3.84, 40.59], [4.02, 3.83, 40.59], [3.93, 7.69, 40.59], [0.17, 7.68, 40.59], [0.13, 1.91, 39.14], [0.13, 5.76, 39.13], [2.05, 3.84, 39.14], [3.98, 5.76, 39.14], [3.98, 1.92, 39.13], [5.9, 7.68, 39.14], [2.06, 5.8, 37.68], [2.05, 1.87, 37.68], [5.9, 1.96, 37.68], [5.9, 5.72, 37.68], [2.06, 3.84, 36.26], [5.88, 7.68, 36.29], [0.09, 3.84, 34.87], [4.03, 3.84, 34.85], [3.91, 7.68, 34.91], [0.17, 7.68, 34.91], [0.16, 1.89, 33.44], [0.16, 5.79, 33.44], [2.06, 3.84, 33.39], [3.94, 5.79, 33.43], [3.94, 1.89, 33.43], [5.89, 7.68, 33.47], [2.06, 5.79, 31.96], [2.06, 1.89, 31.96], [5.91, 1.98, 32.0], [5.91, 5.7, 32.0], [6.43, -0.01, 30.84]], "largest_force_eV_per_A": 0.032}, "notes_on_the_results": {"warnings": ["Cs₂TeBr₆'s bare levels, and so the dipole, are those of its partly filled plane, and may be far from a real surface's. So may the line-up, where the crystals hardly bond.", "In the slab of Cu₃TaSe₄, the elements' potentials have shifted from the bulk's by amounts that differ by 0.28 eV, and their mean places its edges.", "Cu₃TaSe₄'s bare levels, and so the dipole, are those of its partly filled plane, and may be far from a real surface's. So may the line-up, where the crystals hardly bond.", "Alone, the slab of Cu₃TaSe₄ has rearranged, moving an atom of Cu by 3.9 Å. Its bare levels are that slab's, and the work is measured against it.", "The joined cell is the search's own, and wasn't started again from the lower bare film, so it may not be the lowest. A lower one would have a higher work, and could have another line-up and dipole.", "The comparison with measurements had each search's own bare slabs and joined cell, so it doesn't test a work that is found this way."], "why_null": "Values of valence_offset_eV, conduction_offset_eV, work_of_separation_J_per_m2, interface_dipole_eV and alignment that aren't known to be sound are left out."}, "run_times": ["structure search with the learned potential PET-MAD and D3 (100 atoms): 285 s on 16 vCPUs (AMD EPYC).", "r²SCAN+rVV10 potentials and edges of a bulk crystal in our DFT code, 2 runs (8 to 9 atoms): 5 s each on 16 vCPUs (AMD EPYC).", "HSE06 band edges of a bulk crystal in our DFT code, 2 runs (8 to 9 atoms): 12 to 14 s each on 16 vCPUs (AMD EPYC).", "r²SCAN+rVV10 relaxation of a slab in our DFT code, 3 runs (36 to 100 atoms): 27 to 324 s each on 16 vCPUs (AMD EPYC, Intel Xeon).", "r²SCAN+rVV10 single point of a slab in our DFT code, 3 runs (36 to 100 atoms): 29 to 465 s each on 16 vCPUs (Intel Xeon).", "r²SCAN+rVV10 relaxation of the film that starts from the table's slab in our DFT code (64 atoms): 73 s on 16 vCPUs (Intel Xeon).", "r²SCAN+rVV10 single point of the film that starts from the table's slab in our DFT code (64 atoms): 290 s on 16 vCPUs (Intel Xeon).", "HSE06 band edges of Cs₂TeBr₆, at listed points and over the zone, in our DFT code (9 atoms): 22 s on 16 vCPUs (Intel Xeon).", "HSE06 band edges of Cu₃TaSe₄, at listed points and over the zone, in our DFT code (8 atoms): 18 s on 16 vCPUs (AMD EPYC)."]}